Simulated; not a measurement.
{"material": "I4/mmm Bi₂O₂Te(101) on R3m InSe(0001)", "family": "junctions of semiconductors and insulators", "design": {"substrate": "InSe R3m", "film": "Bi2O2Te", "fit": 1}, "method": "One abrupt interface between two stoichiometric slabs in vacuum, at 0 K, with the film strained to the substrate. Indices are on the axes of each space group's standard setting. Each crystal was relaxed beforehand in r²SCAN+rVV10 in VASP. The learned potential PET-MAD ranked its faces and endings, and with D3 chose the arrangement, and but for magnetic metals and some other magnets set the film's thinning and inner displacements and each slab's far face, which DFT holds as they are. r²SCAN+rVV10 in our DFT code (PAW, 480 eV, dipole correction) relaxed up to 6 Å on each side of the interface, and the same atoms of each slab alone, for up to three pairs of endings. The values are those of the pair with the highest work of separation less the cost of its two cuts, which is the potential's. Band edges are those of the unstrained bulk crystals in HSE06, plus any spin–orbit shift, lined up by the atoms' potentials in each slab's middle, and followed to the interface along any field there. The spin–orbit shifts of Bi₂O₂Te are HSE06's own, on that build. They're how far the whole zone's edges move, against the mean potential, when the coupling is turned on. The spin–orbit shifts of InSe are from r²SCAN in VASP. A bare slab's levels follow its field only until a band edge reaches the Fermi level, but the dipole follows it all the way, as the joined cell's levels do.", "check_against_measurements": {"summary": "The valence offsets were compared with published measurements on 103 pairs, whatever face was measured, and the conduction offsets on 40, many of them derived from measured gaps. They were 0.91 and 0.93 eV off (root mean square). Half of the valence offsets were within 0.38 eV, but 19 missed by over 1 eV, and the worst by 3.9 eV. Sorted afterwards, those with a face that is said to be made neutral by a partly filled plane, or with a warning of a field, did no better than predicting no change, and those with a gap of over 6 eV were about 1.2 eV off. The work and the dipole are unchecked. About a fifth of the library was added after this comparison: most of its magnets, ordered alloys and semimetals, every crystal of over 24 atoms, and those with Pr, Nd or a noble gas.", "properties": {"valence offset": {"bar": "missed, with a mean error in a change of 0.92 eV, against a bar of 0.35 and 1.76 for predicting no change", "least_change_taken_as_resolved": "0.95 eV"}, "conduction offset": {"bar": "missed, with a mean error in a change of 0.70 eV, against a bar of 0.35 and 1.42 for predicting no change", "least_change_taken_as_resolved": "0.95 eV"}}}, "known_limit": "Our DFT code often warns that a k-mesh, which is shifted off Γ, lacks the crystal's symmetry. For 107 bulk crystals with that warning, the HSE06 gaps were within 0.1 eV of VASP's. Its effect on the slabs is untested.", "warnings": ["Nothing tests how far the two crystals would react in time, or whether this interface could be grown. Other faces, endings or oxygen contents can give very different values."], "caution": "Some of these results are doubtful; see the notes after them.", "substrate": {"formula": "InSe", "space_group": "R3m", "lattice_lengths_A": [4.022, 4.022, 25.297], "face": "(0001)", "cells_in_the_ending": 1, "outer_planes_before_relaxing": "Se, In at 1.3 Å", "on_the_relaxed_bare_face": "each element's outermost atom lies at a depth of 0.0 Å for Se and 1.3 Å for In", "hse06_gap_eV": 1.12, "r2scan_rvv10_gap_without_spin_orbit_coupling_eV": 0.8, "spin_orbit_coupling_included": true, "bare_ionisation_energy_eV": 5.68, "bare_electron_affinity_eV": 4.55}, "film": {"formula": "Bi2O2Te", "space_group": "I4/mmm", "lattice_lengths_A": [3.98, 3.98, 12.696], "face": "(101)", "cells_in_the_ending": 1, "outer_planes_before_relaxing": "Bi, O at 0.4 Å, Te at 1.3 Å, O at 2.3 Å", "on_the_relaxed_bare_face": "each element's outermost atom lies at a depth of 0.0 Å for Bi, 0.3 Å for O and 0.9 Å for Te", "note": "The lattice lengths are the unstrained crystal's, and the bare levels the strained film's.", "hse06_gap_eV": 0.1, "r2scan_rvv10_gap_without_spin_orbit_coupling_eV": 0.18, "spin_orbit_coupling_included": true, "bare_ionisation_energy_eV": null, "bare_electron_affinity_eV": null}, "fit": "2 cells of Bi₂O₂Te(101) on 4 of InSe(0001), with [010] along [1-210], in 56.0 Å² and 108 atoms; the film is strained by +4.7% and +1.1% in the plane and −1.6% along its normal", "values": {"valence_offset_eV": 1.1, "conduction_offset_eV": 0.07, "work_of_separation_J_per_m2": 0.28, "shortest_distance_across_A": 3.39, "interface_dipole_eV": -0.24, "alignment": "between types I and II, as the two conduction edges are nearly level"}, "standard_errors": {"valence_offset_eV": 0.2, "conduction_offset_eV": 0.2, "interface_dipole_eV": 0.2}, "definitions": {"valence_offset_eV": "The film's valence edge less the substrate's.", "conduction_offset_eV": "The film's conduction edge less the substrate's.", "work_of_separation_J_per_m2": "The energy to part the interface into two relaxed slabs, with the film still strained.", "shortest_distance_across_A": "The shortest distance between an atom of the substrate and one of the film.", "interface_dipole_eV": "How far joining raises the film's levels against the substrate's, from where a common vacuum level puts them.", "standard_errors": "Rough allowances for tied endings, a field in a slab, charge in r²SCAN's bands or a semimetal's gap on the k-mesh. They aren't statistical, and leave out the method's own error."}, "search": ["the learned potential PET-MAD, with D3's dispersion, relaxed 32 placings, and has a work of separation of 0.33 J/m² for this one", "InSe ends, before relaxing and in one cell of its face, in Se, In at 1.3 Å", "Bi₂O₂Te ends, before relaxing and in one cell of its face, in Bi, O at 0.4 Å, Te at 1.3 Å, O at 2.3 Å"], "other_endings": [], "bonding": "shortest distance across 3.39 Å (O–Se, the film's atom first); contacts within 1.17 times their covalent radii and 0.7 Å of both atoms' shortest: none", "structure": {"cell_A": [[4.022, 0.0, 0.0], [0.0, 13.933, 0.0], [0.0, 0.0, 60.48]], "symbols": "Se In In Se Se In In Se Se In In Se Se In In Se Se In In Se Se In In Se Se In In Se Se In In Se Se In In Se Se In In Se Se In In Se Se In In Se Bi O Te O Bi Bi O Te O Bi Bi O Te O Bi Bi O Te O Bi Bi O Te O Bi Bi O Te O Bi Bi O Te O Bi Bi O Te O Bi Bi O Te O Bi Bi O Te O Bi Bi O Te O Bi Bi O Te O Bi", "substrate_atoms": 48, "positions_from_the_learned_potential_A": [[2.02, 3.49, 7.28], [0.0, 2.33, 8.55], [4.02, 2.32, 11.35], [4.02, 0.0, 12.62], [4.02, 2.32, 15.72], [2.01, 1.16, 16.99], [2.01, 1.16, 19.78], [4.02, 2.32, 21.05], [2.01, 1.16, 24.16], [4.02, 0.0, 25.42], [2.01, 3.47, 28.19], [2.02, 1.17, 29.54], [0.0, 6.97, 7.28], [2.02, 5.81, 8.55], [2.01, 5.81, 11.35], [2.01, 3.48, 12.62], [2.01, 5.81, 15.72], [0.0, 4.64, 16.99], [4.02, 4.64, 19.78], [2.01, 5.81, 21.05], [4.02, 4.64, 24.16], [2.01, 3.48, 25.41], [0.02, 6.97, 28.23], [0.0, 4.62, 29.49], [2.02, 10.46, 7.28], [0.0, 9.29, 8.55], [4.02, 9.29, 11.35], [4.02, 6.97, 12.62], [4.02, 9.29, 15.72], [2.01, 8.13, 16.99], [2.01, 8.13, 19.78], [4.02, 9.29, 21.05], [2.01, 8.13, 24.16], [4.02, 6.97, 25.43], [2.02, 10.43, 28.19], [2.03, 8.13, 29.53], [0.0, 0.01, 7.28], [2.02, 12.78, 8.55], [2.01, 12.77, 11.35], [2.01, 10.45, 12.62], [2.01, 12.77, 15.72], [0.0, 11.61, 16.99], [4.02, 11.61, 19.78], [2.01, 12.77, 21.05], [4.02, 11.61, 24.16], [2.01, 10.45, 25.41], [0.0, 0.04, 28.23], [0.01, 11.61, 29.45], [3.9, 7.1, 53.2], [1.91, 8.24, 52.93], [3.94, 11.86, 52.25], [3.92, 7.89, 51.15], [1.91, 9.01, 50.91], [3.94, 6.05, 49.69], [1.91, 7.29, 49.37], [3.92, 10.52, 48.45], [3.92, 6.76, 47.5], [1.92, 7.94, 47.09], [1.92, 11.95, 46.06], [1.91, 6.12, 45.66], [3.92, 9.27, 44.71], [1.91, 12.48, 43.77], [1.92, 6.69, 43.36], [1.92, 10.7, 42.32], [3.93, 11.84, 41.93], [3.92, 8.02, 40.98], [1.91, 11.23, 40.03], [3.93, 12.41, 39.62], [1.92, 9.46, 38.59], [3.93, 10.59, 38.19], [3.86, 6.68, 37.3], [1.87, 9.99, 36.34], [0.04, 11.28, 35.95], [1.9, 8.25, 34.83], [3.89, 9.35, 34.58], [3.83, 5.45, 33.47], [1.87, 8.95, 32.81], [3.9, 10.08, 32.49], [1.89, 0.14, 53.2], [3.93, 1.28, 52.93], [1.93, 4.89, 52.25], [1.91, 0.92, 51.15], [3.92, 2.05, 50.91], [1.93, 13.01, 49.69], [3.92, 0.32, 49.37], [1.91, 3.55, 48.45], [1.91, 13.73, 47.5], [3.93, 0.97, 47.09], [3.93, 4.98, 46.06], [3.93, 13.09, 45.66], [1.91, 2.3, 44.71], [3.92, 5.51, 43.77], [3.93, 13.66, 43.36], [3.93, 3.74, 42.32], [1.91, 4.87, 41.93], [1.91, 1.06, 40.98], [3.92, 4.27, 40.03], [1.92, 5.44, 39.62], [3.93, 2.49, 38.59], [1.91, 3.63, 38.19], [1.85, 13.66, 37.26], [3.88, 2.99, 36.31], [2.1, 4.33, 35.94], [3.93, 1.33, 34.75], [1.89, 2.42, 34.49], [1.83, 12.33, 33.36], [3.9, 2.09, 32.72], [1.93, 3.22, 32.44]], "relaxed_positions_A": [[2.02, 3.49, 7.28], [0.0, 2.33, 8.55], [4.02, 2.32, 11.35], [4.02, 0.0, 12.62], [4.02, 2.32, 15.72], [2.01, 1.16, 16.99], [2.01, 1.16, 19.78], [4.02, 2.32, 21.05], [2.01, 1.16, 24.16], [4.02, 0.0, 25.43], [2.01, 3.46, 28.19], [2.01, 1.16, 29.51], [0.0, 6.97, 7.28], [2.02, 5.81, 8.55], [2.01, 5.81, 11.35], [2.01, 3.48, 12.62], [2.01, 5.81, 15.72], [0.0, 4.64, 16.99], [4.02, 4.64, 19.78], [2.01, 5.81, 21.05], [4.02, 4.64, 24.16], [2.01, 3.48, 25.41], [0.0, 6.97, 28.23], [-0.0, 4.62, 29.47], [2.02, 10.46, 7.28], [0.0, 9.29, 8.55], [4.02, 9.29, 11.35], [4.02, 6.97, 12.62], [4.02, 9.29, 15.72], [2.01, 8.13, 16.99], [2.01, 8.13, 19.78], [4.02, 9.29, 21.05], [2.01, 8.13, 24.16], [4.02, 6.97, 25.43], [2.01, 10.42, 28.19], [2.01, 8.12, 29.51], [0.0, 0.01, 7.28], [2.02, 12.78, 8.55], [2.01, 12.77, 11.35], [2.01, 10.45, 12.62], [2.01, 12.77, 15.72], [0.0, 11.61, 16.99], [4.02, 11.61, 19.78], [2.01, 12.77, 21.05], [4.02, 11.61, 24.16], [2.01, 10.45, 25.42], [0.0, 0.03, 28.22], [0.0, 11.62, 29.43], [3.89, 7.11, 53.21], [1.91, 8.25, 52.94], [3.94, 11.87, 52.26], [3.92, 7.9, 51.17], [1.91, 9.02, 50.92], [3.94, 6.06, 49.71], [1.91, 7.3, 49.38], [3.92, 10.53, 48.46], [3.92, 6.77, 47.52], [1.92, 7.95, 47.1], [1.92, 11.96, 46.07], [1.91, 6.13, 45.67], [3.92, 9.28, 44.72], [1.91, 12.49, 43.78], [1.92, 6.7, 43.37], [1.92, 10.71, 42.34], [3.92, 11.85, 41.94], [3.92, 8.04, 40.99], [1.91, 11.24, 40.05], [3.93, 12.42, 39.63], [1.92, 9.47, 38.6], [3.92, 10.6, 38.2], [3.89, 6.65, 37.28], [1.89, 10.01, 36.34], [-0.04, 11.29, 35.99], [1.89, 8.27, 34.82], [3.9, 9.36, 34.56], [3.88, 5.46, 33.43], [1.88, 8.95, 32.8], [3.9, 10.1, 32.5], [1.88, 0.15, 53.21], [3.92, 1.29, 52.94], [1.93, 4.91, 52.26], [1.91, 0.93, 51.17], [3.92, 2.06, 50.92], [1.92, 13.02, 49.71], [3.92, 0.33, 49.38], [1.91, 3.56, 48.46], [1.91, 13.74, 47.52], [3.93, 0.98, 47.1], [3.93, 4.99, 46.07], [3.92, 13.1, 45.67], [1.91, 2.32, 44.72], [3.92, 5.52, 43.78], [3.93, 13.67, 43.37], [3.93, 3.75, 42.34], [1.91, 4.89, 41.94], [1.91, 1.07, 40.99], [3.92, 4.28, 40.05], [1.92, 5.46, 39.63], [3.93, 2.5, 38.6], [1.91, 3.64, 38.2], [1.88, 13.64, 37.24], [3.9, 3.03, 36.3], [2.0, 4.33, 35.99], [3.91, 1.36, 34.73], [1.9, 2.44, 34.48], [1.87, 12.33, 33.34], [3.9, 2.11, 32.71], [1.9, 3.26, 32.45]], "largest_force_eV_per_A": 0.016}, "notes_on_the_results": {"warnings": ["In the slab of Bi₂O₂Te, the elements' potentials have shifted from the bulk's by amounts that differ by 0.27 eV, and their mean places its edges.", "Spin–orbit coupling may close or invert Bi₂O₂Te's gap, so its edges may be out by a few tenths of an eV.", "In r²SCAN's narrower gaps the two crystals' bands overlap, so charge that passes between them may make the offsets too small.", "The comparison with measurements had no search of the whole zone, and took every spin–orbit shift from r²SCAN, so it doesn't test how the edges of Bi₂O₂Te are found here."], "why_null": "Values of bare_ionisation_energy_eV and bare_electron_affinity_eV that aren't known to be sound are left out."}, "run_times": ["structure search with the learned potential PET-MAD and D3 (108 atoms): 199 s on 16 vCPUs (AMD EPYC).", "r²SCAN+rVV10 potentials and edges of a bulk crystal in our DFT code, 2 runs (4 to 5 atoms): 5 to 8 s each on 16 vCPUs (Intel Xeon).", "HSE06 band edges of a bulk crystal in our DFT code, 2 runs (4 to 5 atoms): 6 to 13 s each on 16 vCPUs (AMD EPYC).", "r²SCAN+rVV10 relaxation of a slab in our DFT code, 3 runs (48 to 108 atoms): 30 to 546 s each on 16 vCPUs (AMD EPYC, Intel Xeon).", "r²SCAN+rVV10 single point of a slab in our DFT code, 3 runs (48 to 108 atoms): 39 to 193 s each on 16 vCPUs (AMD EPYC, Intel Xeon).", "HSE06 band edges of InSe, at listed points and over the zone, in our DFT code (4 atoms): 20 s on 16 vCPUs (AMD EPYC).", "HSE06 band edges of Bi₂O₂Te, at listed points and over the zone, in our DFT code (5 atoms): 12 s on 16 vCPUs (AMD EPYC).", "HSE06 band edges of Bi₂O₂Te over the zone, without and with spin–orbit coupling, each started from r²SCAN, in our DFT code (5 atoms): 234 s on 16 vCPUs (Intel Xeon)."]}